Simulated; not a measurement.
{"property": "local vibrational modes of a defect", "host": "4H-SiC", "formula": "SiC", "defect": "an interstitial C", "symbol": "C_i", "charge": "+2", "space_group_of_the_host": "P6_3mc", "series": ["Local modes of an interstitial atom in 4H-SiC", "Local modes of C_i in 4H-SiC, by charge", "Local modes of C_i(+2) across hosts"], "method": "Every value is calculated by DFT, and not measured, in the plane-wave PAW program VASP 6.6.1, and is in the meta-GGA r²SCAN unless it's under another method's name. The cell has 96 sites, on the lattice of r²SCAN in our DFT code, with one mean-value k-point, a cutoff of 500 eV and the PAW files C_GW_new and Si. Its charge has a uniform background, and its forces no correction for that. Each run began with a rough one in PBEsol, from neutral atoms, whose mismatch in charge can set off a BRMIX warning there. The form and spin that it starts from were the lowest at this charge in HSE06, in a search of many sites, shapes and spins in our DFT code, on an earlier build, in which this charge is stable for some Fermi levels. That leaves out states whose carrier spreads into the host's bands. Such a search misses a lower form in about 4% of cases. r²SCAN relaxed that start, and moved the light atom (C#1) by ±0.02 Å along three axes. The other force constants began as the perfect supercell's in r²SCAN, with guessed springs for new bonds. Those that a local mode needs were then calculated, by further moves along it, until at least 95% of it lay along calculated moves. That analysis is by our own code. To compare methods, the screened hybrid HSE06 and the GGAs PBEsol and RPBE were each set to relax the defect in that cell, and to move it there along the highest of those modes, up to three (only the highest of a degenerate set), allowing for a small change in their shape. All keep that one lattice. Each method's own would change its values. There is no dispersion term, spin–orbit coupling, temperature or zero-point expansion of the lattice.", "lab_check": "For modes of heavier atoms, r²SCAN passed a check against 45 measured lines in semiconductors, with none in an oxide. It found no mode for one. Its harmonic values of the rest were 2.0% off on average and 9% at worst, and its changes between defects in one host were 8% off, with the right sign in 269 of the 270 that were over 3%. HSE06 was about 2% off, and PBEsol and RPBE 3 to 4% too low. Over both H and heavier atoms, 45 isotope shifts were 4.6% off. Most of the measured lines were read in abstracts, reviews and tables, and no mode in a gap of the host's bands was among them.", "known_error": "In 95 defects in oxides, nitrides and other crystals with wide gaps, a cell of about twice this size changed local modes by 0.5% on average and 2.6% at most, but for one that relaxed otherwise. A 2×2×2 k-mesh changed those of about 120 defects by 0.2% on average and 3% at most. Harder PAW files at 950 eV changed 115 defects' modes by 0.5% on average and 7% at most. Moving every atom changed three defects' by at most 0.2%. A mode near a band's edge can count as local in one cell and not in another, and one can be missed if it's weakly localised, above all in a gap, or if it lies mostly on a displaced neighbour. Under 1,000 cm⁻¹ HSE06's values, which come from its forces, are now and then rough. ", "definitions": "A local mode here lies outside the perfect crystal's phonon bands (over 1% above their top, or in a gap and 2.5% clear of them), and has at least 30% of its kinetic energy on the light atoms and their neighbours. The defect's other atoms may have modes of their own, which are given apart, and only where they were calculated and lie over 2% above the bands. The point group is that of the atoms within about 3 Å of the defect, to 0.05 Å. Modes that it makes degenerate are given as one, at their mean, since the cell's shape and its k-points can split them, and can lower the point group too. Wavenumbers are harmonic unless they're called anharmonic, and are for each element's commonest isotope. Whether a mode shows in infrared absorption or Raman scattering isn't calculated. A light atom's force constants and own wavenumbers are with every other atom held, along its three principal axes, and aren't lines of a spectrum. Its quartiles are those of the wavenumbers among which its kinetic energy along that axis is shared once all atoms move. Inside the host's bands these are rough, since they rest mostly on the perfect crystal's force constants, and are no sharp lines. A small v is a vacancy.", "structure_in_r²SCAN": {"shape": "One C lies 0.64 Å from a 4-fold site of C, with 1 C at 1.27 Å and 2 Si at 1.87 to 1.89 Å. Of the host's other atoms, these have drawn apart: Si–C from 1.89 to 2.62 Å and Si–C from 1.89 to 2.62 Å.", "point_group": "Cs", "atoms_Å": {"C#1": "0.000 0.000 0.000", "C#2": "-0.909 -0.520 0.711", "Si#3": "1.349 0.778 1.038", "Si#4": "-0.393 -0.225 -1.837", "C#5": "-1.975 -1.138 -2.126"}, "largest_force_left_eV/Å": 0.005}, "electrons_in_r²SCAN": {"net_spin_μB": 0, "least_gap_within_one_spin_at_the_k_point_eV": 1.66, "energies_of_other_net_spins_above_it_unrelaxed_eV": {"2 μB": 1.73}}, "top_of_the_host's_phonon_bands_in_r²SCAN": "956 cm⁻¹, from the force constants of a perfect cell of 160 sites. Those lack the long-range field of the longest longitudinal optical waves, which may lie higher, or in a gap. Without that field a gap among the optical bands can also close, and a mode in it then isn't listed.", "local_modes": [{"r²SCAN_wavenumber_cm⁻¹": 1744, "degeneracy": 1, "lies": "82% above the host's phonon bands", "motion": "It mainly stretches C#2–C#1.", "shares_of_its_kinetic_energy": {"C#2": 0.5, "C#1": 0.5}, "moves_for_a_longest_of_1": {"C#1": "0.72 0.41 -0.55", "C#2": "-0.72 -0.41 0.56"}, "changes_of_bonds_with_those_moves": {"C#1–C#2": 2.0, "C#1–Si#3": -0.39, "C#1–Si#4": -0.33}, "direction_of_C#1's_move": "57° from the c axis", "isotopes_in_r²SCAN": [{"change": "¹³C in place of ¹²C at C#1", "wavenumber_cm⁻¹": 1710, "shift_cm⁻¹": -33.8}, {"change": "¹³C in place of ¹²C at C#2", "wavenumber_cm⁻¹": 1710, "shift_cm⁻¹": -33.8}], "by_method_cm⁻¹": {"r²SCAN": 1744, "HSE06": 1795, "PBEsol": 1701, "RPBE": 1698}, "methods'_range_as_%_of_their_mean": 5.6}, {"r²SCAN_wavenumber_cm⁻¹": 701, "degeneracy": 1, "lies": "in the gap between the host's phonon bands, from 627 to 740 cm⁻¹", "motion": "C#1 moves to and fro between Si#3 and Si#4, lengthening one distance as it shortens the other: an asymmetric stretch.", "shares_of_its_kinetic_energy": {"C#1": 0.42, "Si#3": 0.14, "Si#4": 0.08, "C#5": 0.06}, "moves_for_a_longest_of_1": {"C#1": "-0.52 -0.27 -0.81", "C#2": "-0.16 0.05 -0.10", "Si#3": "0.30 0.18 0.14", "Si#4": "0.00 0.01 0.29", "C#5": "-0.07 -0.03 -0.38"}, "changes_of_bonds_with_those_moves": {"C#1–Si#3": 1.31, "C#1–Si#4": -1.21}, "direction_of_C#1's_move": "36° from the c axis", "isotopes_in_r²SCAN": [{"change": "¹³C in place of ¹²C at C#1", "wavenumber_cm⁻¹": 689, "shift_cm⁻¹": -12.7}], "by_method_cm⁻¹": {"r²SCAN": 701, "HSE06": 687, "PBEsol": 699, "RPBE": 701}, "methods'_range_as_%_of_their_mean": 2.0}], "light_atoms_in_r²SCAN": [{"atom": "C#1", "neighbours_Å": {"C#2": 1.266, "Si#3": 1.871, "Si#4": 1.892}, "principal_axes": [{"axis": "-0.73 -0.42 0.55", "force_constant_eV/Å²": 70.6, "own_wavenumber_cm⁻¹": 1265, "quartiles_cm⁻¹": [350, 850, 1740]}, {"axis": "0.48 0.26 0.84", "force_constant_eV/Å²": 18.7, "own_wavenumber_cm⁻¹": 651, "quartiles_cm⁻¹": [540, 700, 750]}, {"axis": "-0.49 0.87 0.01", "force_constant_eV/Å²": 7.94, "own_wavenumber_cm⁻¹": 424, "quartiles_cm⁻¹": [390, 420, 450]}]}], "bonds_by_method_Å": {"C#1–C#2": {"r²SCAN": 1.266, "HSE06": 1.259, "PBEsol": 1.276, "RPBE": 1.278}}, "host_crystal": {"primitive_cell_Å": ["3.0779 0.0000 0.0000", "-1.5390 2.6655 0.0000", "0.0000 0.0000 10.0772"], "supercell_matrices": {"96 sites": [[4, 2, 0], [-2, 2, 0], [1, 2, 1]]}}, "run_times": ["r²SCAN relaxation, force constants and local modes, in VASP, in the small cell (97 atoms): 2,880 s on 16 vCPUs (AMD EPYC).", "HSE06 relaxation and displacements, in VASP, in the small cell (97 atoms): 612 s on 32 vCPUs (Intel Xeon).", "PBEsol relaxation and displacements, in VASP, in the small cell (97 atoms): 217 s on 16 vCPUs (AMD EPYC).", "RPBE relaxation and displacements, in VASP, in the small cell (97 atoms): 233 s on 16 vCPUs (AMD EPYC).", "r²SCAN single point at another spin, in VASP, in the small cell (97 atoms): 136 s on 16 vCPUs (AMD EPYC)."]}